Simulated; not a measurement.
{"material": "F-43m GaSb(110) on R32 Ga₇Te₁₀(01-12)", "family": "junctions of semiconductors and insulators", "design": {"substrate": "Ga7Te10", "film": "GaSb", "fit": 1}, "method": "One abrupt interface between two stoichiometric slabs in vacuum, at 0 K, with the film strained to the substrate. Indices are on the axes of each space group's standard setting. Each crystal was relaxed beforehand in r²SCAN+rVV10 in VASP. The learned potential PET-MAD ranked its faces and endings, and with D3 chose the arrangement, and but for magnetic metals and some other magnets set the film's thinning and inner displacements and each slab's far face, which DFT holds as they are. r²SCAN+rVV10 in our DFT code (PAW, 480 eV, dipole correction) relaxed up to 6 Å on each side of the interface, and the same atoms of each slab alone, for up to three pairs of endings. The values are those of the pair with the highest work of separation less the cost of its two cuts, which is the potential's less what the bare slabs gain in DFT. Band edges are those of the unstrained bulk crystals in HSE06, plus any spin–orbit shift from r²SCAN in VASP, lined up by the atoms' potentials in each slab's middle, and followed to the interface along any field there.", "check_against_measurements": {"summary": "The valence offsets were compared with published measurements on 103 pairs, whatever face was measured, and the conduction offsets on 40, many of them derived from measured gaps. They were 0.91 and 0.93 eV off (root mean square). Half of the valence offsets were within 0.38 eV, but 19 missed by over 1 eV, and the worst by 3.9 eV. Sorted afterwards, those with a face that is said to be made neutral by a partly filled plane, or with a warning of a field, did no better than predicting no change, and those with a gap of over 6 eV were about 1.2 eV off. The work and the dipole are unchecked. About a fifth of the library was added after this comparison: most of its magnets, ordered alloys and semimetals, every crystal of over 24 atoms, and those with Pr, Nd or a noble gas.", "properties": {"valence offset": {"bar": "missed, with a mean error in a change of 0.92 eV, against a bar of 0.35 and 1.76 for predicting no change", "least_change_taken_as_resolved": "0.95 eV"}, "conduction offset": {"bar": "missed, with a mean error in a change of 0.70 eV, against a bar of 0.35 and 1.42 for predicting no change", "least_change_taken_as_resolved": "0.95 eV"}}}, "known_limit": "Our DFT code often warns that a k-mesh, which is shifted off Γ, lacks the crystal's symmetry. For 107 bulk crystals with that warning, the HSE06 gaps were within 0.1 eV of VASP's. Its effect on the slabs is untested.", "warnings": ["Only those faces of Ga₇Te₁₀ that have small cells were tried, so it may have one of lower energy.", "Nothing tests how far the two crystals would react in time, or whether this interface could be grown. Other faces, endings or oxygen contents can give very different values."], "caution": "Some of these results are doubtful; see the notes after them.", "substrate": {"formula": "Ga7Te10", "space_group": "R32", "lattice_lengths_A": [14.383, 14.383, 17.891], "face": "(01-12)", "cells_in_the_ending": 1, "outer_planes_before_relaxing": "Te, Ga₂Te at 0.7 Å, GaTe at 1.1 Å, Te₂ at 1.6 Å (the cut goes through a plane of Te₂, and leaves it partly filled, with Te)", "on_the_relaxed_bare_face": "each element's outermost atom lies at a depth of 0.0 Å for Te and 1.3 Å for Ga", "hse06_gap_eV": 1.49, "r2scan_rvv10_gap_without_spin_orbit_coupling_eV": 1.15, "spin_orbit_coupling_included": true, "bare_ionisation_energy_eV": 5.57, "bare_electron_affinity_eV": 4.08}, "film": {"formula": "GaSb", "space_group": "F-43m", "lattice_lengths_A": [6.11, 6.11, 6.11], "face": "(110)", "cells_in_the_ending": 1, "outer_planes_before_relaxing": "GaSb, GaSb at 2.2 Å", "on_the_relaxed_bare_face": "each element's outermost atom lies at a depth of 0.0 Å for Sb and 0.8 Å for Ga", "note": "The lattice lengths are the unstrained crystal's, and the bare levels the strained film's.", "hse06_gap_eV": 0.61, "r2scan_rvv10_gap_without_spin_orbit_coupling_eV": 0.49, "spin_orbit_coupling_included": true, "bare_ionisation_energy_eV": 4.46, "bare_electron_affinity_eV": 3.85}, "fit": "6 cells of GaSb(110) on 1 of Ga₇Te₁₀(01-12), with [1-1-1] along [01-1-1], in 147.0 Å² and 268 atoms; the film is strained by −3.4% and −3.9% in the plane and +2.5% along its normal", "values": {"valence_offset_eV": 0.55, "conduction_offset_eV": -0.33, "work_of_separation_J_per_m2": 0.55, "shortest_distance_across_A": 2.46, "interface_dipole_eV": -0.56, "alignment": "straddling (type I), with the lower conduction edge in GaSb and the higher valence edge in GaSb"}, "standard_errors": {}, "definitions": {"valence_offset_eV": "The film's valence edge less the substrate's.", "conduction_offset_eV": "The film's conduction edge less the substrate's.", "work_of_separation_J_per_m2": "The energy to part the interface into two relaxed slabs, with the film still strained.", "shortest_distance_across_A": "The shortest distance between an atom of the substrate and one of the film.", "interface_dipole_eV": "How far joining raises the film's levels against the substrate's, from where a common vacuum level puts them."}, "search": ["the learned potential PET-MAD, with D3's dispersion, relaxed 32 placings, and has a work of separation of 0.49 J/m² for this one", "Ga₇Te₁₀ ends, before relaxing and in one cell of its face, in Te, Ga₂Te at 0.7 Å, GaTe at 1.1 Å, Te₂ at 1.6 Å (the cut goes through a plane of Te₂, and leaves it partly filled, with Te)", "GaSb ends, before relaxing and in one cell of its face, in GaSb, GaSb at 2.2 Å"], "other_endings": [], "bonding": "shortest distance across 2.46 Å (Ga–Ga, the film's atom first); contacts within 1.17 times their covalent radii and 0.7 Å of both atoms' shortest: Ga–Ga 2.0 per nm² at 2.46–2.53 Å, Sb–Ga 0.7 per nm² at 2.62 Å, Ga–Te 0.7 per nm² at 2.67 Å, Sb–Te 2.0 per nm² at 2.89–3.08 Å", "structure": {"cell_A": [[10.224, 0.0, 0.0], [0.0, 14.383, 0.0], [0.0, 0.0, 67.2]], "symbols": "Te Ga Ga Te Ga Te Te Te Te Ga Te Te Te Ga Te Ga Ga Ga Ga Te Ga Te Te Te Ga Te Te Te Te Ga Te Ga Ga Te Te Ga Ga Te Ga Te Te Te Te Ga Te Te Te Ga Te Ga Ga Ga Ga Te Ga Te Te Te Ga Te Te Te Te Ga Te Ga Ga Te Te Ga Ga Te Ga Te Te Te Te Ga Te Te Te Ga Te Ga Ga Ga Ga Te Ga Te Te Te Ga Te Te Te Te Ga Te Ga Ga Te Te Ga Ga Te Ga Te Te Te Te Ga Te Te Te Ga Te Ga Ga Ga Ga Te Ga Te Te Te Ga Te Te Te Te Ga Te Ga Ga Te Ga Sb Ga Sb Ga Sb Ga Sb Ga Sb Ga Sb Ga Sb Ga Sb Ga Sb Ga Sb Ga Sb Ga Sb Ga Sb Ga Sb Ga Sb Ga Sb Ga Sb Ga Sb Ga Sb Ga Sb Ga Sb Ga Sb Ga Sb Ga Sb Ga Sb Ga Sb Ga Sb Ga Sb Ga Sb Ga Sb Ga Sb Ga Sb Ga Sb Ga Sb Ga Sb Ga Sb Ga Sb Ga Sb Ga Sb Ga Sb Ga Sb Ga Sb Ga Sb Ga Sb Ga Sb Ga Sb Ga Sb Ga Sb Ga Sb Ga Sb Ga Sb Ga Sb Ga Sb Ga Sb Ga Sb Ga Sb Ga Sb Ga Sb Ga Sb Ga Sb Ga Sb Ga Sb Ga Sb Ga Sb Ga Sb Ga Sb", "substrate_atoms": 136, "positions_from_the_learned_potential_A": [[0.3, 5.99, 7.16], [9.06, 10.29, 8.27], [4.65, 3.67, 8.05], [7.86, 12.61, 7.99], [9.47, 0.11, 8.84], [7.32, 8.45, 8.38], [8.71, 2.45, 8.4], [4.73, 0.68, 8.76], [1.29, 10.12, 8.65], [1.19, 7.51, 8.91], [3.77, 7.21, 9.5], [2.02, 3.57, 9.63], [4.52, 11.44, 10.13], [6.68, 1.88, 9.98], [1.13, 13.74, 10.44], [6.94, 12.2, 10.53], [2.99, 1.35, 10.62], [8.12, 8.37, 10.84], [3.73, 4.99, 10.97], [10.02, 6.6, 11.1], [4.26, 9.13, 11.26], [6.25, 4.32, 10.8], [8.83, 10.8, 11.78], [7.22, 0.08, 11.91], [9.83, 0.29, 12.45], [9.84, 2.92, 12.5], [6.19, 7.91, 12.61], [2.18, 9.57, 12.89], [3.7, 1.23, 13.12], [1.04, 7.19, 13.36], [3.05, 5.44, 13.52], [7.16, 10.14, 13.74], [1.98, 3.02, 13.75], [0.32, 13.11, 14.36], [5.43, 11.93, 14.36], [8.88, 3.02, 14.98], [3.7, 10.14, 14.98], [7.81, 5.44, 15.21], [9.82, 7.19, 15.37], [7.16, 1.23, 15.6], [8.68, 9.57, 15.83], [4.67, 7.91, 16.11], [1.01, 2.89, 16.23], [1.06, 0.24, 16.32], [3.67, 0.0, 16.81], [2.02, 10.77, 16.96], [4.48, 4.23, 17.35], [6.59, 9.16, 17.45], [0.92, 6.57, 17.61], [6.93, 4.98, 17.69], [2.8, 8.41, 17.95], [7.96, 1.22, 18.04], [3.83, 12.18, 18.3], [9.83, 13.76, 18.38], [4.17, 1.97, 18.55], [6.27, 11.42, 18.64], [8.73, 3.58, 19.03], [7.08, 7.19, 19.18], [9.69, 7.43, 19.68], [9.75, 10.08, 19.76], [6.09, 0.72, 19.88], [2.08, 2.37, 20.16], [3.6, 8.42, 20.39], [0.93, 0.0, 20.63], [2.95, 12.63, 20.78], [7.05, 2.95, 21.01], [1.88, 10.21, 21.02], [0.21, 5.92, 21.63], [5.32, 4.74, 21.63], [8.77, 10.21, 22.24], [3.6, 2.95, 22.25], [7.7, 12.63, 22.47], [9.72, 0.0, 22.63], [7.05, 8.42, 22.87], [8.57, 2.37, 23.1], [4.56, 0.72, 23.38], [0.9, 10.08, 23.5], [0.96, 7.43, 23.58], [3.57, 7.19, 24.08], [1.92, 3.58, 24.23], [4.37, 11.42, 24.62], [6.48, 1.97, 24.71], [0.82, 13.76, 24.87], [6.82, 12.18, 24.96], [2.69, 1.22, 25.22], [7.85, 8.41, 25.3], [3.72, 4.98, 25.57], [9.72, 6.57, 25.65], [4.06, 9.16, 25.81], [6.17, 4.23, 25.91], [8.62, 10.77, 26.3], [6.98, 0.0, 26.45], [9.59, 0.24, 26.94], [9.64, 2.89, 27.03], [5.98, 7.91, 27.15], [1.97, 9.57, 27.42], [3.49, 1.23, 27.65], [0.83, 7.19, 27.89], [2.84, 5.44, 28.05], [6.94, 10.14, 28.27], [1.77, 3.02, 28.28], [0.11, 13.11, 28.89], [5.22, 11.93, 28.89], [8.66, 3.02, 29.51], [3.49, 10.14, 29.52], [7.59, 5.44, 29.74], [9.61, 7.19, 29.9], [6.95, 1.23, 30.14], [8.47, 9.57, 30.37], [4.47, 7.92, 30.63], [0.79, 2.87, 30.76], [0.8, 0.21, 30.91], [3.43, 0.09, 31.33], [1.8, 10.85, 31.43], [4.23, 4.38, 32.16], [6.4, 9.14, 31.97], [0.68, 6.49, 32.1], [6.74, 4.99, 32.26], [2.45, 8.43, 32.29], [7.77, 1.2, 32.58], [3.76, 12.18, 32.64], [9.67, 13.77, 33.07], [3.92, 2.02, 33.17], [6.11, 11.35, 33.24], [8.55, 3.58, 33.57], [6.96, 7.23, 33.7], [9.59, 7.52, 34.22], [9.37, 10.08, 34.29], [5.85, 0.73, 34.34], [1.68, 2.41, 34.7], [2.99, 8.22, 34.82], [0.9, 14.34, 35.37], [2.96, 12.53, 35.16], [7.06, 2.8, 35.7], [1.45, 10.28, 35.38], [5.48, 5.05, 36.02], [3.39, 3.59, 59.23], [4.34, 1.34, 60.04], [3.68, 0.42, 57.63], [1.07, 0.35, 57.46], [7.06, 1.58, 55.27], [4.47, 1.52, 55.33], [3.66, 0.39, 53.09], [4.48, 12.33, 53.09], [7.07, 1.59, 50.88], [4.48, 1.54, 50.87], [3.66, 0.39, 48.66], [4.48, 12.33, 48.66], [7.07, 1.59, 46.45], [4.48, 1.54, 46.45], [3.66, 0.39, 44.23], [4.48, 12.33, 44.23], [7.11, 1.59, 42.02], [4.5, 1.57, 42.06], [3.64, 0.48, 39.84], [4.58, 12.45, 39.96], [6.99, 1.44, 37.75], [4.35, 1.3, 37.51], [3.39, 10.78, 59.23], [4.34, 8.53, 60.04], [3.68, 7.61, 57.63], [1.07, 7.54, 57.46], [7.06, 8.77, 55.27], [4.47, 8.71, 55.33], [3.66, 7.58, 53.09], [4.48, 5.13, 53.09], [7.07, 8.78, 50.88], [4.48, 8.73, 50.87], [3.66, 7.58, 48.66], [4.48, 5.13, 48.66], [7.07, 8.78, 46.45], [4.48, 8.73, 46.45], [3.66, 7.58, 44.23], [4.48, 5.13, 44.23], [6.99, 8.77, 42.05], [4.4, 8.7, 41.99], [3.53, 7.65, 39.7], [4.47, 5.21, 39.94], [6.88, 8.51, 38.06], [4.42, 8.82, 37.47], [10.2, 5.99, 59.23], [0.93, 3.73, 60.04], [0.27, 2.82, 57.63], [7.89, 2.74, 57.46], [3.65, 3.98, 55.27], [1.06, 3.92, 55.33], [0.25, 2.79, 53.09], [1.07, 0.34, 53.09], [3.66, 3.99, 50.88], [1.07, 3.94, 50.87], [0.25, 2.79, 48.66], [1.07, 0.34, 48.66], [3.66, 3.99, 46.45], [1.07, 3.94, 46.45], [0.25, 2.79, 44.23], [1.07, 0.34, 44.23], [3.62, 3.99, 42.07], [1.04, 3.92, 41.98], [0.32, 2.89, 39.6], [1.03, 0.37, 39.72], [3.94, 3.82, 37.81], [1.32, 4.02, 37.21], [10.2, 13.18, 59.23], [0.93, 10.92, 60.04], [0.27, 10.01, 57.63], [7.89, 9.94, 57.46], [3.65, 11.17, 55.27], [1.06, 11.11, 55.33], [0.25, 9.98, 53.09], [1.07, 7.53, 53.09], [3.66, 11.18, 50.88], [1.07, 11.13, 50.87], [0.25, 9.98, 48.66], [1.07, 7.53, 48.66], [3.66, 11.18, 46.45], [1.07, 11.13, 46.45], [0.25, 9.98, 44.23], [1.07, 7.53, 44.23], [3.66, 11.17, 42.04], [1.07, 11.1, 42.02], [0.28, 9.73, 39.89], [0.92, 7.24, 39.44], [3.57, 11.24, 37.93], [1.0, 11.14, 37.83], [6.79, 8.39, 59.23], [7.75, 6.13, 60.04], [7.08, 5.22, 57.63], [4.48, 5.14, 57.46], [0.24, 6.37, 55.27], [7.87, 6.31, 55.33], [7.07, 5.18, 53.09], [7.89, 2.74, 53.09], [0.25, 6.38, 50.88], [7.89, 6.33, 50.87], [7.07, 5.18, 48.66], [7.89, 2.74, 48.66], [0.25, 6.38, 46.45], [7.89, 6.33, 46.45], [7.07, 5.18, 44.23], [7.89, 2.74, 44.23], [0.33, 6.41, 41.92], [7.95, 6.36, 42.07], [7.05, 5.14, 39.96], [7.94, 2.72, 39.82], [0.01, 6.25, 36.38], [7.73, 6.1, 37.57], [6.79, 1.2, 59.23], [7.75, 13.32, 60.04], [7.08, 12.41, 57.63], [4.48, 12.33, 57.46], [0.24, 13.56, 55.27], [7.87, 13.51, 55.33], [7.07, 12.38, 53.09], [7.89, 9.93, 53.09], [0.25, 13.57, 50.88], [7.89, 13.52, 50.87], [7.07, 12.38, 48.66], [7.89, 9.93, 48.66], [0.25, 13.57, 46.45], [7.89, 13.52, 46.45], [7.07, 12.38, 44.23], [7.89, 9.93, 44.23], [0.26, 13.61, 41.97], [7.91, 13.51, 42.02], [7.18, 12.5, 39.7], [7.91, 9.98, 39.91], [0.0, 13.6, 37.54], [7.66, 13.34, 37.3]], "relaxed_positions_A": [[0.3, 5.99, 7.16], [9.06, 10.29, 8.27], [4.65, 3.67, 8.05], [7.86, 12.61, 7.99], [9.47, 0.11, 8.84], [7.32, 8.45, 8.38], [8.71, 2.45, 8.4], [4.73, 0.68, 8.76], [1.29, 10.12, 8.65], [1.19, 7.51, 8.91], [3.77, 7.21, 9.5], [2.02, 3.57, 9.63], [4.52, 11.44, 10.13], [6.68, 1.88, 9.98], [1.13, 13.74, 10.44], [6.94, 12.2, 10.53], [2.99, 1.35, 10.62], [8.12, 8.37, 10.84], [3.73, 4.99, 10.97], [10.02, 6.6, 11.1], [4.26, 9.13, 11.26], [6.25, 4.32, 10.8], [8.83, 10.8, 11.78], [7.22, 0.08, 11.91], [9.83, 0.29, 12.45], [9.84, 2.92, 12.5], [6.19, 7.91, 12.61], [2.18, 9.57, 12.89], [3.7, 1.23, 13.12], [1.04, 7.19, 13.36], [3.05, 5.44, 13.52], [7.16, 10.14, 13.74], [1.98, 3.02, 13.75], [0.32, 13.11, 14.36], [5.43, 11.93, 14.36], [8.88, 3.02, 14.98], [3.7, 10.14, 14.98], [7.81, 5.44, 15.21], [9.82, 7.19, 15.37], [7.16, 1.23, 15.6], [8.68, 9.57, 15.83], [4.67, 7.91, 16.11], [1.01, 2.89, 16.23], [1.06, 0.24, 16.32], [3.67, 0.0, 16.81], [2.02, 10.77, 16.96], [4.48, 4.23, 17.35], [6.59, 9.16, 17.45], [0.92, 6.57, 17.61], [6.93, 4.98, 17.69], [2.8, 8.41, 17.95], [7.96, 1.22, 18.04], [3.83, 12.18, 18.3], [9.83, 13.76, 18.38], [4.17, 1.97, 18.55], [6.27, 11.42, 18.64], [8.73, 3.58, 19.03], [7.08, 7.19, 19.18], [9.69, 7.43, 19.68], [9.75, 10.08, 19.76], [6.09, 0.72, 19.88], [2.08, 2.37, 20.16], [3.6, 8.42, 20.39], [0.93, 0.0, 20.63], [2.95, 12.63, 20.78], [7.05, 2.95, 21.01], [1.88, 10.21, 21.02], [0.21, 5.92, 21.63], [5.32, 4.74, 21.63], [8.77, 10.21, 22.24], [3.6, 2.95, 22.25], [7.7, 12.63, 22.47], [9.72, 0.0, 22.63], [7.05, 8.42, 22.87], [8.57, 2.37, 23.1], [4.56, 0.72, 23.38], [0.9, 10.08, 23.5], [0.96, 7.43, 23.58], [3.57, 7.19, 24.08], [1.92, 3.58, 24.23], [4.37, 11.42, 24.62], [6.48, 1.97, 24.71], [0.82, 13.76, 24.87], [6.82, 12.18, 24.96], [2.69, 1.22, 25.22], [7.85, 8.41, 25.3], [3.72, 4.98, 25.57], [9.72, 6.57, 25.65], [4.06, 9.16, 25.81], [6.17, 4.23, 25.91], [8.62, 10.77, 26.3], [6.98, 0.0, 26.45], [9.59, 0.24, 26.94], [9.64, 2.89, 27.03], [5.98, 7.91, 27.15], [1.97, 9.57, 27.42], [3.49, 1.23, 27.65], [0.83, 7.19, 27.89], [2.84, 5.44, 28.05], [6.94, 10.14, 28.27], [1.77, 3.02, 28.28], [0.11, 13.11, 28.89], [5.22, 11.93, 28.89], [8.66, 3.02, 29.51], [3.49, 10.14, 29.52], [7.59, 5.44, 29.74], [9.61, 7.19, 29.9], [6.95, 1.23, 30.14], [8.47, 9.57, 30.37], [4.45, 7.91, 30.63], [0.79, 2.88, 30.76], [0.79, 0.23, 30.9], [3.41, 0.15, 31.38], [1.8, 10.83, 31.45], [4.23, 4.39, 32.21], [6.39, 9.16, 31.93], [0.71, 6.53, 32.09], [6.75, 4.98, 32.25], [2.51, 8.45, 32.36], [7.76, 1.22, 32.58], [3.73, 12.21, 32.64], [9.66, 13.79, 33.07], [3.92, 2.05, 33.24], [6.08, 11.36, 33.19], [8.57, 3.61, 33.59], [6.91, 7.24, 33.66], [9.53, 7.5, 34.14], [9.33, 10.05, 34.35], [5.86, 0.74, 34.36], [1.66, 2.41, 34.76], [2.91, 8.15, 34.94], [0.89, 14.32, 35.37], [2.94, 12.51, 35.15], [7.1, 2.81, 35.73], [1.42, 10.27, 35.43], [5.51, 5.05, 36.03], [3.39, 3.58, 59.24], [4.35, 1.32, 60.05], [3.68, 0.4, 57.64], [1.08, 0.33, 57.47], [7.06, 1.56, 55.28], [4.47, 1.5, 55.34], [3.67, 0.37, 53.1], [4.49, 12.31, 53.1], [7.07, 1.57, 50.88], [4.49, 1.52, 50.88], [3.67, 0.37, 48.67], [4.49, 12.31, 48.67], [7.07, 1.57, 46.46], [4.49, 1.52, 46.45], [3.67, 0.37, 44.24], [4.49, 12.31, 44.24], [7.11, 1.57, 42.04], [4.51, 1.55, 42.06], [3.65, 0.47, 39.84], [4.6, 12.44, 40.01], [6.97, 1.41, 37.74], [4.32, 1.28, 37.49], [3.39, 10.77, 59.24], [4.35, 8.51, 60.05], [3.68, 7.6, 57.64], [1.08, 7.52, 57.47], [7.06, 8.75, 55.28], [4.47, 8.69, 55.34], [3.67, 7.56, 53.1], [4.49, 5.12, 53.1], [7.07, 8.76, 50.88], [4.49, 8.71, 50.88], [3.67, 7.56, 48.67], [4.49, 5.12, 48.67], [7.07, 8.76, 46.46], [4.49, 8.71, 46.45], [3.67, 7.56, 44.24], [4.49, 5.12, 44.24], [6.99, 8.75, 42.05], [4.4, 8.68, 41.99], [3.52, 7.62, 39.7], [4.48, 5.2, 39.96], [6.97, 8.52, 37.99], [4.47, 8.86, 37.5], [10.21, 5.97, 59.24], [0.94, 3.72, 60.05], [0.27, 2.8, 57.64], [7.9, 2.73, 57.47], [3.65, 3.96, 55.28], [1.06, 3.9, 55.34], [0.26, 2.77, 53.1], [1.08, 0.32, 53.1], [3.67, 3.97, 50.88], [1.08, 3.92, 50.88], [0.26, 2.77, 48.67], [1.08, 0.32, 48.67], [3.67, 3.97, 46.46], [1.08, 3.92, 46.45], [0.26, 2.77, 44.24], [1.08, 0.32, 44.24], [3.61, 3.98, 42.09], [1.04, 3.9, 41.96], [0.31, 2.83, 39.61], [1.05, 0.32, 39.71], [3.98, 3.82, 37.84], [1.37, 4.05, 37.25], [10.21, 13.16, 59.24], [0.94, 10.91, 60.05], [0.27, 9.99, 57.64], [7.9, 9.92, 57.47], [3.65, 11.15, 55.28], [1.06, 11.09, 55.34], [0.26, 9.96, 53.1], [1.08, 7.51, 53.1], [3.67, 11.16, 50.88], [1.08, 11.11, 50.88], [0.26, 9.96, 48.67], [1.08, 7.51, 48.67], [3.67, 11.16, 46.46], [1.08, 11.11, 46.45], [0.26, 9.96, 44.24], [1.08, 7.51, 44.24], [3.64, 11.15, 42.06], [1.06, 11.1, 42.02], [0.27, 9.69, 39.92], [0.92, 7.2, 39.47], [3.54, 11.25, 37.99], [0.98, 11.13, 37.87], [6.8, 8.37, 59.24], [7.76, 6.11, 60.05], [7.09, 5.2, 57.64], [4.49, 5.12, 57.47], [0.25, 6.36, 55.28], [7.88, 6.3, 55.34], [7.07, 5.17, 53.1], [7.9, 2.72, 53.1], [0.26, 6.37, 50.88], [7.9, 6.32, 50.88], [7.07, 5.17, 48.67], [7.9, 2.72, 48.67], [0.26, 6.37, 46.46], [7.9, 6.32, 46.45], [7.07, 5.17, 44.24], [7.9, 2.72, 44.24], [0.35, 6.4, 41.94], [7.97, 6.35, 42.07], [7.07, 5.12, 39.97], [7.93, 2.68, 39.81], [-0.09, 6.07, 36.15], [7.74, 6.07, 37.57], [6.8, 1.18, 59.24], [7.76, 13.3, 60.05], [7.09, 12.39, 57.64], [4.49, 12.32, 57.47], [0.25, 13.55, 55.28], [7.88, 13.49, 55.34], [7.07, 12.36, 53.1], [7.9, 9.91, 53.1], [0.26, 13.56, 50.88], [7.9, 13.51, 50.88], [7.07, 12.36, 48.67], [7.9, 9.91, 48.67], [0.26, 13.56, 46.46], [7.9, 13.51, 46.45], [7.07, 12.36, 44.24], [7.9, 9.91, 44.24], [0.27, 13.6, 41.98], [7.91, 13.5, 42.04], [7.18, 12.49, 39.71], [7.91, 9.97, 39.92], [-0.02, 13.59, 37.53], [7.64, 13.29, 37.29]], "largest_force_eV_per_A": 0.034}, "notes_on_the_results": {"warnings": ["The slab of Ga₇Te₁₀ carries a field, by which its levels are put 0.22 eV lower at the interface than in its middle. The values are less sure for that.", "Alone, the slab of Ga₇Te₁₀ has states deep in its gap, as a face that isn't fully reconstructed does. Its bare levels, the dipole and the work may therefore be far from a real surface's, and so may the line-up where the crystals hardly bond.", "The joined cell has next to no gap in r²SCAN, so the offsets depend on how the states there are filled.", "The joined cell has rearranged, moving an atom of Ga in GaSb by 1.5 Å, and another search could end elsewhere."]}, "run_times": ["structure search with the learned potential PET-MAD and D3 (268 atoms): 628 s on 16 vCPUs (AMD EPYC).", "r²SCAN+rVV10 potentials and edges of a bulk crystal in our DFT code, 2 runs (2 to 34 atoms): 4 to 32 s each on 16 vCPUs (AMD EPYC, Intel Xeon).", "HSE06 band edges of a bulk crystal in our DFT code (34 atoms): 57 s on 60 vCPUs (AMD EPYC).", "HSE06 band edges of a bulk crystal in our DFT code (2 atoms): 8 s on 16 vCPUs (AMD EPYC).", "r²SCAN+rVV10 relaxation of a slab in our DFT code (268 atoms): 2,443 s on 60 vCPUs (Intel Xeon).", "r²SCAN+rVV10 single point of a slab in our DFT code (268 atoms): 574 s on 60 vCPUs (Intel Xeon).", "r²SCAN+rVV10 relaxation of a slab in our DFT code, 2 runs (132 to 136 atoms): 270 to 637 s each on 16 vCPUs (AMD EPYC).", "r²SCAN+rVV10 single point of a slab in our DFT code, 2 runs (132 to 136 atoms): 132 to 246 s each on 16 vCPUs (AMD EPYC)."]}